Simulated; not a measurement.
{"reaction": "Pt(CH2CHCH2)2 + SiH3N(CH3)2 → Pt(CH2CHCH2)(N(CH3)2) + SiH3CH2CHCH2", "what": "Exchange of ligands in the gas: CH2CHCH2 on Pt changes places with N(CH3)2 on the Si of SiH3N(CH3)2.", "abbreviations": {"CH2CHCH2": "allyl"}, "about": "One reaction of two uncharged molecules in the gas. The first is a precursor for atomic layer or chemical vapour deposition, a fragment of one or the product of its earlier exchanges, and the other a co-reactant, etchant, by-product or radical that it may meet. Such reactions run where doses overlap, and are only analogues of those on a surface. The reaction was listed by rule, so the same pair may react faster in another way, and its molecules may never have been made. Each is taken as a monomer, though some, such as BH3 and many of Al's, dimerise. Formulas show which atoms are joined, and no multiple bonds.", "method": {"program": "PySCF 2.15.1, in Gaussian basis sets with density fitting. Elements beyond Kr have scalar-relativistic core potentials, and lighter ones no relativity.", "search": "The learned potential OrbMol-v2 searched each molecule's shapes, conformers and spins. It sought the path from random guesses with the bonds half made, and by drawing the free molecules together, and followed each saddle down on both sides. Isomers of one complex are taken to interconvert freely.", "structures": "The lowest few forms of each molecule and the lowest path's saddles were relaxed in ωB97X-D3(BJ), in def2-TZVP with def2-SVP on C and H. So were that path's intermediates, and the reactants' complex and the deepest one where the potential binds them by over 34 kJ/mol, in one whole spin. That functional also gave the harmonic vibrations (by finite differences), the dipoles, the Mayer bond orders and the Hirshfeld charges, whose free atoms are spherical, spin-restricted Hartree–Fock ones.", "energies": "Single points on those structures in def2-TZVPD, with no counterpoise correction. ωB97M-V is the main method, and each molecule has the spin that is lowest in it. Open shells are unrestricted, and so is a singlet saddle, pair's complex or molecule with a partly filled d shell, where ωB97X-D3(BJ) finds that lower. Those states were tested for stability only in that functional, from which the others start. The d⁰ molecules of Cr, Ru and Os were tested too, unless a doubt says otherwise, but are taken as open shells only where all four functionals prefer that by 8 kJ/mol or more, since exact exchange favours it. Other singlet molecules are restricted and untested. r²SCAN has no exact exchange, and usually puts barriers too low. Spin–orbit coupling is left out, but for the levels of free O, OH and halogen atoms, which are from separate first-order PBE0 runs in our DFT code.", "CCSD(T)": "On restricted Hartree–Fock orbitals with a frozen core, in def2-TZVPP, plus MP2's change on going to def2-QZVPP. It isn't extrapolated to a complete basis. Transition metals' outer s and p shells, and the d shells of Ga to Br and In to I, are correlated in these valence bases with no counterpoise correction, which overbinds their saddles and complexes (by up to 26 kJ/mol, or 39%, in a few tests in MP2).", "thermal_terms": "Ideal gases at 1 bar, of rigid rotors with unscaled harmonic vibrations, each in one conformer. The entropy of modes under about 100 cm⁻¹ is damped by Grimme's formula. All the methods share these terms.", "rates": "Transition-state theory from the free reactants over each saddle, with Eckart's tunnelling. That is in series with their meeting, as hard spheres 5 Å across, and with the products' parting, by detailed balance with such a meeting (or for a single product, with its falling apart at kT/h). They're forward rates, in the limit of high pressure, with any complex in a steady state. An error of 10 kJ/mol changes one eightfold at 300 °C. The shared entropies' error can be tenfold too, and isn't in the spread."}, "known_errors": ["Against measurements on small molecules, ωB97M-V missed three of our five marks. Its reaction enthalpies are off by 7 kJ/mol on average (8%) in 27 cases with no transition metal, which passed, and by 20 (24%) in 14 with one, which missed. Its 16 rates of abstraction are off threefold on average, which passed. Its 12 other rates are off twentyfold, and their changes between like cases by 106%, which missed. The worst are its only two of transition metals: Ti(NMe2)4 with NH3 is ten million times too slow, for no known reason, and Fe(CO)4 with H2, which changes spin, 20,000 times too fast. Its 20 activation energies are off by 7 kJ/mol (42%), which missed. In that order CCSD(T), which lacks that Ti case, is off by 6%, 16%, elevenfold, eightfold and 21%. Four more cases have no calculated rate. Nearly all the rates are of silanes and germanes, and none is of Mo, W, Ru, Rh or Ir, nor of an exchange between centres, a silylation, an addition to an oxo or a transfer of O.", "In 47 random cases with a rate, most of them small, a separate search from other random starts gave one over ten times higher in 1 (2%), by 300,000 times, and over ten times lower in 2.", "DFT refines only the potential's lowest saddle for a stage, unless that fails. "], "molecules": {"Pt(CH2CHCH2)2": {"spin": "singlet", "reacting_bonds": ["Pt–C 2.11 Å, order 0.43; summed over that group's 3 donor atoms, 1.77"], "charges_e": ["Pt +0.27"], "dipole_D": 0.32, "symmetry_number": 2}, "SiH3N(CH3)2": {"spin": "singlet", "reacting_bonds": ["Si–N 1.72 Å, order 1.11"], "charges_e": ["Si +0.34"], "dipole_D": 1.06, "symmetry_number": 1}, "Pt(CH2CHCH2)(N(CH3)2)": {"spin": "singlet", "reacting_bonds": ["Pt–N 1.90 Å, order 1.11"], "charges_e": ["Pt +0.22"], "dipole_D": 0.74, "symmetry_number": 1}, "SiH3CH2CHCH2": {"spin": "singlet", "reacting_bonds": ["Si–C 1.88 Å, order 1.03"], "charges_e": ["Si +0.31"], "dipole_D": 0.57, "symmetry_number": 1}}, "reaction_enthalpy_at_298_K_kJ_mol": {"ωB97M-V": 101.7, "PW6B95-D3(BJ)": 92.0, "PBE0-D3(BJ)": 90.3, "r²SCAN-D4": 80.0, "CCSD(T)": 86.2, "range": "21.7 kJ/mol, 24% of their mean size", "signs": "agree"}, "of_which_zero_point_kJ_mol": -1.8, "reaction_entropy_at_298_K_J_mol_K": 25.3, "ωB97M-V_reaction_free_energy_at_1_bar_kJ_mol": {"100 °C": 92.7, "200 °C": 90.8, "300 °C": 89.1, "400 °C": 87.4}, "paths": [{"whole_spin": "singlet", "tries": 176, "path": "The lowest found. A lower one may exist.", "stages": [{"saddle_between": "the reactants' complex and an intermediate with both the old and the new bonds, by descents on the potential, whose saddle is like this one", "imaginary_mode_cm-1": "174i", "enthalpy_over_the_free_reactants_at_298_K_kJ_mol": {"ωB97M-V": 89.9, "PW6B95-D3(BJ)": 92.5, "PBE0-D3(BJ)": 84.5, "r²SCAN-D4": 82.7, "range": "9.8 kJ/mol, 11% of their mean size", "signs": "agree"}, "of_which_zero_point_kJ_mol": 8.6, "entropy_at_298_K_J_mol_K": -208.5, "parting": ["Pt–C 2.20 Å, order 0.55; summed over that group's 3 donor atoms, 0.95", "Si–N 1.95 Å, order 0.64"], "forming": ["Pt–N 2.13 Å, order 0.43", "Si–C 2.05 Å, order 0.77"], "charge_on_the_first_reactants_atoms_e": 0.22, "structure_Å": "Pt 0.00 0.00 0.00; C 0.04 1.29 1.68; H 0.65 2.15 1.38; H 0.26 0.89 2.68; C -1.30 1.18 1.19; H -2.04 0.60 1.76; C -1.54 1.48 -0.17; H -1.03 2.34 -0.64; H -2.51 1.24 -0.60; C 1.94 -0.88 0.54; H 2.27 -0.29 1.39; H 2.62 -0.88 -0.32; C 1.08 -1.96 0.74; H 0.60 -2.03 1.72; C 0.81 -3.06 -0.18; H 0.51 -3.96 0.36; H 1.65 -3.29 -0.85; C 1.03 -1.15 -2.60; H 1.41 -0.14 -2.85; H 1.80 -1.69 -2.05; H 0.85 -1.69 -3.55; N -0.22 -1.06 -1.83; C -1.19 -0.36 -2.70; H -1.30 -0.89 -3.66; H -2.18 -0.34 -2.23; H -0.85 0.67 -2.89; Si -0.90 -2.81 -1.29; H -0.63 -4.20 -1.83; H -2.04 -2.57 -2.28; H -1.75 -2.76 -0.05"}, {"saddle_between": "an intermediate with both the old and the new bonds and the products' complex, by descents in DFT", "imaginary_mode_cm-1": "68i", "enthalpy_over_the_free_reactants_at_298_K_kJ_mol": {"ωB97M-V": 97.1, "PW6B95-D3(BJ)": 88.1, "PBE0-D3(BJ)": 87.9, "r²SCAN-D4": 80.2, "range": "16.9 kJ/mol, 19% of their mean size", "signs": "agree"}, "of_which_zero_point_kJ_mol": 1.5, "entropy_at_298_K_J_mol_K": -164.1, "parting": ["Pt–C 3.07 Å, order 0.11; summed over that group's 3 donor atoms, 0.17", "Si–N 3.27 Å, order 0.03"], "forming": ["Pt–N 1.94 Å, order 0.92", "Si–C 1.89 Å, order 1.02"], "charge_on_the_first_reactants_atoms_e": 0.15, "structure_Å": "Pt 0.00 0.00 0.00; C -1.94 3.17 0.81; H -1.05 3.60 0.33; H -2.55 4.01 1.19; C -1.55 2.27 1.94; H -2.37 1.77 2.46; C -0.29 2.00 2.31; H -0.08 1.31 3.13; H 0.56 2.49 1.84; C 0.90 -1.85 -0.14; H 1.98 -1.87 -0.35; H 0.30 -2.48 -0.81; C 0.47 -1.63 1.21; H 1.21 -1.42 2.00; C -0.90 -1.34 1.40; H -1.22 -0.96 2.38; H -1.67 -1.86 0.83; C -0.36 1.18 -2.70; H 0.50 0.86 -3.33; H -1.13 0.40 -2.75; H -0.78 2.10 -3.15; N 0.05 1.41 -1.33; C 0.97 2.53 -1.24; H 0.49 3.47 -1.60; H 1.30 2.70 -0.21; H 1.87 2.37 -1.86; Si -2.99 2.29 -0.49; H -2.83 0.81 -0.45; H -2.71 2.80 -1.86; H -4.42 2.58 -0.20"}], "lowest_complexes_found": [{"what": "an intermediate with both the old and the new bonds", "enthalpy_over_the_free_reactants_at_298_K_kJ_mol": {"ωB97M-V": 44.2, "PW6B95-D3(BJ)": 49.5, "PBE0-D3(BJ)": 41.2, "r²SCAN-D4": 40.9, "range": "8.6 kJ/mol, 20% of their mean size", "signs": "agree"}, "entropy_at_298_K_J_mol_K": -200.3, "parting": ["Pt–C 2.22 Å, order 0.54; summed over that group's 3 donor atoms, 1.01", "Si–N 2.20 Å, order 0.40"], "forming": ["Pt–N 2.07 Å, order 0.51", "Si–C 1.91 Å, order 0.97"], "charge_on_the_first_reactants_atoms_e": 0.28}]}], "rates": {"°C": [100, 200, 300, 400], "log10_rate_constant_cm3_per_molecule_and_s": {"ωB97M-V": [-29.9, -27.1, -25.2, -23.9], "PW6B95-D3(BJ)": [-30.3, -27.4, -25.5, -24.1], "PBE0-D3(BJ)": [-29.2, -26.5, -24.7, -23.5], "r²SCAN-D4": [-28.9, -26.3, -24.6, -23.3], "range": [1.4, 1.1, 0.9, 0.8]}, "ωB97M-V_log10_chance_per_collision": [-20.4, -17.6, -15.8, -14.5], "ωB97M-V_limited_at_300_°C_by": "a saddle", "ωB97M-V_tunnelling_factor_at_the_highest_saddle": [1.0, 1.0, 1.0, 1.0]}, "run_times": ["search over shapes, conformers and spins, with the learned potential OrbMol-v2, 4 runs (12 to 18 atoms): 20 to 99 s each on 4 vCPUs (AMD EPYC, Intel Xeon).", "ωB97X-D3(BJ) relaxations and vibrations, and single points in four functionals, in PySCF, 2 runs (17 to 18 atoms): 749 to 759 s each on 8 vCPUs (AMD EPYC).", "ωB97X-D3(BJ) relaxations and vibrations, and single points in four functionals, in PySCF, 2 runs (12 to 13 atoms): 223 to 245 s each on 4 vCPUs (AMD EPYC, Intel Xeon).", "search for a reaction's path, with the learned potential OrbMol-v2, 2 runs (30 atoms): 1,796 to 2,218 s each on 16 vCPUs (AMD EPYC).", "ωB97X-D3(BJ) saddle search and vibrations, and single points in four functionals, in PySCF, 2 runs (30 atoms): 3,896 to 4,303 s each on 16 vCPUs (AMD EPYC).", "ωB97X-D3(BJ) relaxation of a complex, its vibrations, and single points in four functionals, in PySCF (30 atoms): 3,341 s on 16 vCPUs (AMD EPYC).", "CCSD(T) in a triple-zeta basis, and MP2 in that and a quadruple-zeta one, in PySCF, 2 runs (17 to 18 atoms): 2,247 to 2,701 s each on 32 vCPUs (AMD EPYC, Intel Xeon).", "CCSD(T) in a triple-zeta basis, and MP2 in that and a quadruple-zeta one, in PySCF, 2 runs (12 to 13 atoms): 267 to 349 s each on 8 vCPUs (AMD EPYC)."]}